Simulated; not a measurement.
{"material": "P6₃/mcm Zr₅Si₃(10-10) on P6₃/m Si₃N₄(10-10)", "family": "metals on semiconductors and insulators", "design": {"substrate": "Si3N4", "film": "Zr5Si3", "fit": 1}, "method": "One abrupt interface between two stoichiometric slabs in vacuum, at 0 K, with the film strained to the substrate. Indices are on the axes of each space group's standard setting. Each crystal was relaxed beforehand in r²SCAN+rVV10 in VASP. The learned potential PET-MAD ranked its faces and endings, and with D3 chose the arrangement, and but for magnetic metals and some other magnets set the film's thinning and inner displacements and each slab's far face, which DFT holds as they are. r²SCAN+rVV10 in our DFT code (PAW, 480 eV, dipole correction) relaxed up to 6 Å on each side of the interface, and the same atoms of each slab alone, for up to three pairs of endings. The values are those of the pair with the highest work of separation less the cost of its two cuts, which is the potential's less what the bare slabs gain in DFT. Band edges are those of the unstrained bulk crystals in HSE06, plus any spin–orbit shift from r²SCAN in VASP, lined up by the atoms' potentials in each slab's middle, and followed to the interface along any field there.", "check_against_measurements": {"summary": "The barriers were compared with published measurements on 249 pairs, whatever face was measured and with a pair's two barriers related by its measured gap, and were 0.45 eV off for electrons and 0.53 for holes (root mean square), with the largest misses on wide gaps. Their differences between two substrates under one metal beat predicting none, though for electrons only narrowly without the gaps of over 5 eV, but those between two metals on one substrate didn't: they were 0.44 eV off against 0.38, though 70% of those measured at 0.2 eV or more had the right sign. The works were compared with those of 62 pairs, mostly from liquid drops on ceramics or glass and then raised by 28% (the median by which the solid metals' calculated surface energies exceed their liquids' measured surface tensions), and were 0.76 J/m² too high on average, most of all on nitrides, SiC and diamond, and their differences were worse than predicting none (1.04 against 0.54 J/m²). The dipole is unchecked. Where two metals' barriers were calculated to differ by 0.65 eV or more, the measured difference was typically a third of that, so a ranking of metals is the calculation's, and may not hold in real contacts. The 25 electron barriers that were calculated at 0.6 eV or less, with 1.5 eV or more for holes, were 0.5 eV too low on average. About a fifth of the library was added after this comparison: most of its magnets, ordered alloys and semimetals, every crystal of over 24 atoms, and those with Pr, Nd or a noble gas. Eleven electron barriers with those metals, seven of them Cr's, were then 0.77 eV off, or 0.43 without Cr on BN, which was 2.2 eV too low. Three more were stopped unfinished.", "properties": {"electron barrier": {"bar": "missed, with an error in a change of substrate of 0.63 eV, against a bar of 0.40 and 1.31 for predicting no change", "least_change_taken_as_resolved": "0.65 eV"}, "hole barrier": {"bar": "missed, with an error in a change of substrate of 0.80 eV, against a bar of 0.40 and 1.71 for predicting no change", "least_change_taken_as_resolved": "0.8 eV"}}, "failed": {"a barrier's change between two metals on one substrate": "an error of 0.44 eV, against a bar of 0.40 and 0.38 for predicting no change", "work of separation": "an error in a change of 1.04 J/m², against a bar of 0.45 and 0.54 for predicting no change"}}, "known_limit": "Against measurements of liquid metals on crystals with a gap, this method's works of separation did worse than predicting no change. They are those of ideal, clean faces, and can be many times the measured ones, above all on diamond, SiC and nitrides.", "warnings": ["Nothing tests how far the two crystals would react in time, or whether this interface could be grown. Other faces, endings or oxygen contents can give very different values."], "caution": "Some of these results are doubtful; see the notes after them.", "substrate": {"formula": "Si3N4", "space_group": "P6_3/m", "lattice_lengths_A": [7.597, 7.597, 2.903], "face": "(10-10)", "cells_in_the_ending": 1, "outer_planes_before_relaxing": "Si, N₃ at 0.6 Å, Si at 1.1 Å, Si at 1.5 Å", "on_the_relaxed_bare_face": "each element's outermost atom lies at a depth of 0.0 Å for N and 0.1 Å for Si", "hse06_gap_eV": 5.79, "r2scan_rvv10_gap_without_spin_orbit_coupling_eV": 4.97, "spin_orbit_coupling_included": false, "bare_ionisation_energy_eV": 7.52, "bare_electron_affinity_eV": 1.73}, "film": {"formula": "Zr5Si3", "space_group": "P6_3/mcm", "lattice_lengths_A": [7.985, 7.985, 5.552], "face": "(10-10)", "cells_in_the_ending": 1, "outer_planes_before_relaxing": "Zr₂, Zr₂ at 0.5 Å, Si₂ at 0.9 Å, Si₂ at 2.5 Å", "on_the_relaxed_bare_face": "each element's outermost atom lies at a depth of 0.0 Å for Zr and 0.7 Å for Si", "note": "The lattice lengths are the unstrained crystal's, and the bare levels the strained film's.", "bare_work_function_eV": 3.46}, "fit": "1 cell of Zr₅Si₃(10-10) on 2 of Si₃N₄(10-10), with [0001] along [0001], in 44.1 Å² and 116 atoms; the film is strained by +4.6% and −4.9% in the plane and +0.7% along its normal", "values": {"electron_barrier_eV": 3.1, "hole_barrier_eV": 2.7, "work_of_separation_J_per_m2": 4.09, "shortest_distance_across_A": 2.31, "interface_dipole_eV": -1.36}, "standard_errors": {}, "definitions": {"electron_barrier_eV": "The substrate's conduction edge less the Fermi level.", "hole_barrier_eV": "The Fermi level less the substrate's valence edge.", "work_of_separation_J_per_m2": "The energy to part the interface into two relaxed slabs, with the film still strained.", "shortest_distance_across_A": "The shortest distance between an atom of the substrate and one of the film.", "interface_dipole_eV": "How far joining raises the film's levels against the substrate's, from where a common vacuum level puts them."}, "search": ["the learned potential PET-MAD, with D3's dispersion, relaxed 30 placings of 3 pairs of endings, and has a work of separation of 4.13 J/m² for this one", "Si₃N₄ ends, before relaxing and in one cell of its face, in Si, N₃ at 0.6 Å, Si at 1.1 Å, Si at 1.5 Å", "Zr₅Si₃ ends, before relaxing and in one cell of its face, in Zr₂, Zr₂ at 0.5 Å, Si₂ at 0.9 Å, Si₂ at 2.5 Å"], "other_endings": ["in the same DFT with Zr₅Si₃ ending in Si₂, Zr₂ at 0.4 Å, Zr₂ at 0.9 Å, Zr₂Si₂ at 2.7 Å, which ranks 1.25 J/m² behind: electron barrier 3.25 eV, hole barrier 2.54 eV, dipole −0.52 eV and work of separation 2.89 J/m², with a bare work function of 4.46 eV for Zr₅Si₃ and Zr–N nearest across (its joined cell's furthest atom, of Zr, moved 0.63 Å; less sure, for states deep in a bare slab's gap)", "in the same DFT with Zr₅Si₃ ending in Zr₂Si₂, Zr₂ at 1.8 Å, Zr₂ at 2.3 Å, Si₂ at 2.7 Å, which ranks 1.41 J/m² behind: electron barrier 3.54 eV, hole barrier 2.25 eV, dipole −1.49 eV and work of separation 2.70 J/m², with a bare work function of 3.77 eV for Zr₅Si₃ and Zr–N nearest across (its joined cell's furthest atom, of Zr, moved 0.80 Å; less sure, for a field in a slab and states deep in a bare slab's gap)"], "bonding": "shortest distance across 2.31 Å (Zr–N, the film's atom first); contacts within 1.17 times their covalent radii and 0.7 Å of both atoms' shortest: Zr–N 13.6 per nm² at 2.31–2.62 Å, Zr–Si 13.6 per nm² at 2.70–3.02 Å", "structure": {"cell_A": [[5.805, 0.0, 0.0], [0.0, 7.597, 0.0], [0.0, 0.0, 44.8]], "symbols": "Si N N N Si Si N N Si Si N N N Si Si N N N Si Si N N Si Si N N N Si Si N N N Si Si N N Si Si N N N Si Si N N N Si Si N N Si Si N N N Si Si N N N Si Si N N Si Si N N N Si Si N N N Si Si N N Si Si N N N Si Zr Zr Si Si Zr Zr Zr Zr Si Si Si Si Zr Zr Zr Zr Zr Zr Si Si Zr Zr Zr Zr Si Si Si Si Zr Zr Zr Zr", "substrate_atoms": 84, "positions_from_the_learned_potential_A": [[0.72, 7.37, 6.75], [2.18, 3.79, 6.57], [2.18, 6.57, 6.69], [0.73, 1.39, 6.87], [2.18, 2.33, 7.28], [2.18, 5.01, 7.64], [0.73, 5.27, 8.6], [2.18, 2.35, 9.03], [0.73, 2.41, 9.98], [0.72, 5.4, 10.34], [2.18, 6.23, 10.78], [0.73, 1.01, 10.99], [0.73, 3.8, 11.0], [2.18, 0.22, 11.49], [0.73, 3.58, 12.72], [2.18, 7.6, 13.2], [2.18, 2.78, 13.22], [0.73, 5.17, 13.42], [2.18, 6.0, 13.87], [2.18, 1.38, 14.25], [0.73, 1.41, 15.19], [2.18, 6.19, 15.6], [0.73, 6.22, 16.54], [0.73, 1.59, 16.92], [2.18, 2.43, 17.37], [0.73, 4.82, 17.57], [0.73, 0.0, 17.59], [2.18, 4.01, 18.07], [0.73, 7.38, 19.3], [2.18, 3.76, 19.77], [2.18, 6.57, 19.78], [0.72, 1.34, 20.11], [2.18, 2.2, 20.51], [2.18, 5.16, 20.76], [0.73, 5.18, 21.69], [2.18, 2.5, 22.25], [0.74, 2.6, 23.22], [0.69, 5.47, 23.36], [2.18, 6.29, 23.78], [0.72, 1.16, 24.25], [0.72, 4.0, 24.28], [2.17, 0.23, 24.59], [3.63, 7.37, 6.75], [5.08, 3.79, 6.57], [5.08, 6.57, 6.69], [3.63, 1.39, 6.87], [5.08, 2.33, 7.28], [5.08, 5.01, 7.64], [3.63, 5.27, 8.6], [5.08, 2.35, 9.03], [3.63, 2.41, 9.98], [3.63, 5.4, 10.34], [5.08, 6.23, 10.78], [3.63, 1.01, 10.99], [3.63, 3.8, 11.0], [5.08, 0.22, 11.49], [3.63, 3.58, 12.72], [5.08, 7.6, 13.2], [5.08, 2.78, 13.22], [3.63, 5.17, 13.42], [5.08, 6.0, 13.87], [5.08, 1.38, 14.25], [3.63, 1.41, 15.19], [5.08, 6.19, 15.6], [3.63, 6.22, 16.54], [3.63, 1.59, 16.92], [5.08, 2.43, 17.37], [3.63, 4.82, 17.57], [3.63, 0.0, 17.59], [5.08, 4.01, 18.07], [3.63, 7.38, 19.3], [5.08, 3.76, 19.77], [5.08, 6.57, 19.78], [3.63, 1.34, 20.11], [5.08, 2.2, 20.53], [5.08, 5.16, 20.76], [3.63, 5.18, 21.69], [5.08, 2.5, 22.27], [3.61, 2.6, 23.23], [3.67, 5.46, 23.36], [5.08, 6.4, 23.64], [3.61, 1.18, 24.28], [3.65, 3.99, 24.28], [5.07, 0.24, 24.59], [2.11, 2.33, 38.17], [5.0, 6.26, 38.17], [2.11, 7.26, 38.23], [5.01, 1.33, 38.23], [2.11, 5.25, 36.53], [5.01, 3.34, 36.53], [3.56, 0.5, 35.93], [0.66, 0.5, 35.93], [5.01, 5.78, 35.55], [2.11, 2.81, 35.55], [2.11, 6.6, 34.04], [5.01, 1.99, 34.04], [3.56, 4.3, 33.62], [0.66, 4.3, 33.62], [5.01, 7.12, 33.09], [2.11, 1.47, 33.09], [2.11, 6.26, 31.32], [5.01, 2.33, 31.32], [2.11, 3.5, 31.32], [5.01, 5.09, 31.32], [2.04, 1.42, 29.64], [4.94, 7.15, 29.61], [3.57, 4.16, 28.99], [0.66, 4.44, 28.98], [5.22, 2.02, 28.59], [2.34, 6.57, 28.56], [1.93, 2.78, 27.23], [4.8, 5.8, 27.13], [3.61, 0.68, 26.82], [0.7, 0.38, 26.85], [5.11, 3.44, 25.99], [2.2, 5.1, 25.95]], "relaxed_positions_A": [[0.72, 7.37, 6.75], [2.18, 3.79, 6.57], [2.18, 6.57, 6.69], [0.73, 1.39, 6.87], [2.18, 2.33, 7.28], [2.18, 5.01, 7.64], [0.73, 5.27, 8.6], [2.18, 2.35, 9.03], [0.73, 2.41, 9.98], [0.72, 5.4, 10.34], [2.18, 6.23, 10.78], [0.73, 1.01, 10.99], [0.73, 3.8, 11.0], [2.18, 0.22, 11.49], [0.73, 3.58, 12.72], [2.18, 7.6, 13.2], [2.18, 2.78, 13.22], [0.73, 5.17, 13.42], [2.18, 6.0, 13.87], [2.18, 1.38, 14.25], [0.73, 1.41, 15.19], [2.18, 6.19, 15.6], [0.73, 6.22, 16.54], [0.73, 1.59, 16.92], [2.18, 2.43, 17.37], [0.73, 4.82, 17.57], [0.73, 0.0, 17.59], [2.18, 4.01, 18.07], [0.73, 7.38, 19.3], [2.18, 3.77, 19.77], [2.18, 6.57, 19.77], [0.72, 1.35, 20.08], [2.18, 2.21, 20.51], [2.18, 5.16, 20.78], [0.73, 5.19, 21.71], [2.19, 2.49, 22.23], [0.74, 2.57, 23.18], [0.7, 5.44, 23.41], [2.19, 6.24, 23.86], [0.72, 1.1, 24.08], [0.73, 3.93, 24.27], [2.11, 0.22, 24.67], [3.63, 7.37, 6.75], [5.08, 3.79, 6.57], [5.08, 6.57, 6.69], [3.63, 1.39, 6.87], [5.08, 2.33, 7.28], [5.08, 5.01, 7.64], [3.63, 5.27, 8.6], [5.08, 2.35, 9.03], [3.63, 2.41, 9.98], [3.63, 5.4, 10.34], [5.08, 6.23, 10.78], [3.63, 1.01, 10.99], [3.63, 3.8, 11.0], [5.08, 0.22, 11.49], [3.63, 3.58, 12.72], [5.08, 7.6, 13.2], [5.08, 2.78, 13.22], [3.63, 5.17, 13.42], [5.08, 6.0, 13.87], [5.08, 1.38, 14.25], [3.63, 1.41, 15.19], [5.08, 6.19, 15.6], [3.63, 6.22, 16.54], [3.63, 1.59, 16.92], [5.08, 2.43, 17.37], [3.63, 4.82, 17.57], [3.63, 0.0, 17.59], [5.08, 4.01, 18.07], [3.63, 7.38, 19.3], [5.08, 3.77, 19.77], [5.08, 6.57, 19.77], [3.63, 1.35, 20.07], [5.08, 2.21, 20.52], [5.08, 5.17, 20.78], [3.63, 5.19, 21.71], [5.06, 2.5, 22.24], [3.61, 2.55, 23.23], [3.67, 5.43, 23.4], [5.08, 6.35, 23.72], [3.61, 1.12, 24.29], [3.65, 3.94, 24.29], [5.12, 0.22, 24.65], [2.03, 2.24, 38.24], [4.92, 6.17, 38.24], [2.03, 7.17, 38.3], [4.93, 1.24, 38.3], [2.03, 5.17, 36.6], [4.93, 3.25, 36.6], [3.48, 0.41, 36.0], [0.58, 0.41, 36.0], [4.94, 5.69, 35.62], [2.03, 2.72, 35.62], [2.03, 6.52, 34.11], [4.94, 1.9, 34.11], [3.48, 4.21, 33.69], [0.58, 4.21, 33.69], [4.93, 7.03, 33.16], [2.03, 1.39, 33.16], [2.03, 6.18, 31.39], [4.93, 2.24, 31.39], [2.03, 3.41, 31.39], [4.93, 5.01, 31.39], [2.03, 1.3, 29.72], [4.94, 7.1, 29.71], [3.52, 4.0, 29.05], [0.61, 4.45, 29.04], [5.3, 1.98, 28.63], [2.48, 6.43, 28.57], [1.74, 2.66, 27.37], [4.62, 5.74, 27.28], [3.57, 0.73, 26.88], [0.67, 0.15, 27.02], [5.13, 3.42, 26.02], [2.22, 4.87, 25.95]], "largest_force_eV_per_A": 0.063}, "notes_on_the_results": {"warnings": ["Alone, the slab of Si₃N₄ has states deep in its gap, as a face that isn't fully reconstructed does. Its bare levels, the dipole and the work may therefore be far from a real surface's, and so may the line-up where the crystals hardly bond."]}, "run_times": ["structure search with the learned potential PET-MAD and D3 (116 atoms): 352 s on 16 vCPUs (AMD EPYC).", "r²SCAN+rVV10 potentials and edges of a bulk crystal in our DFT code (14 atoms): 7 s on 16 vCPUs (AMD EPYC).", "HSE06 band edges of a bulk crystal in our DFT code (14 atoms): 12 s on 16 vCPUs (AMD EPYC).", "r²SCAN+rVV10 relaxation of a slab in our DFT code, 7 runs (32 to 116 atoms): 35 to 895 s each on 16 vCPUs (Intel Xeon).", "r²SCAN+rVV10 single point of a slab in our DFT code, 7 runs (32 to 116 atoms): 31 to 249 s each on 16 vCPUs (Intel Xeon)."]}